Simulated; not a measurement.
{"formula": "Nb4NiSi", "space_group": "I422", "property": "orbital make-up of the electronic states", "method": {"name": "r²SCAN, with Löwdin's projections of the states", "program": "our DFT code", "known_error": "In our tests on 61 crystals, our DFT code and VASP agreed within 0.05 eV on a centre and 1 point on a share nine times in ten, but another choice of orbitals often changes a share by 10 to 60% of itself, and typically moves a centre by 0.1 eV, or by 0.3 for an early metal's d and 0.7 for a metal's p."}, "notes": ["Our DFT code projects the states on free atoms' orbitals, made orthogonal by Löwdin's method, and our own script averages over energy, so counts and shares are approximate.", "A shell's centre is the mean energy of the middle 80% of its filled states, over all its element's atoms, and its marks are the means around their 10% and 90% points. Its count includes its share of the bonds, so a formally empty shell has one too.", "Energies are from the Fermi level, and states are counted down to −12 eV, or −17 for Nb 4d and Si 3p. A shell may have gaps between its marks, so its centre is a mean and needn't be a level. Weight in a distant band can pull a mark far out, and the centre too.", "Densities of states are of both spins, and are converged to about 5%, except beside narrow peaks and in dips. Those at the Fermi level are averaged over about 0.1 eV, so beside a steep edge they take in its tail.", "The rest of the states lies in shells that aren't named, such as most elements' outer s, or in no orbital, as between the atoms. Most metals' empty p shells aren't projected on, so their neighbours' counts and shares take in part of that weight."], "caution": "The crystal's structure or ground state is in some doubt; see the notes after the results.", "structure": {"cell": {"a": 6.183, "c": 5.007}, "sites": [["Nb", "8j", 0.3418, 0.8418, 0.25], ["Ni", "2a", 0, 0, 0], ["Si", "2b", 0, 0, 0.5]], "relaxed_in": "r²SCAN", "starting_structure": "a guess, made by putting other elements into another crystal's structure, and relaxing or resizing it with learned potentials"}, "values": {"filled_shells": {"Nb 4d": {"electrons_per_atom": 4.3, "centre_eV": -2.02, "lower_mark_eV": -4.4, "upper_mark_eV": -0.4}, "Ni 3d": {"electrons_per_atom": 8.7, "centre_eV": -2.55, "lower_mark_eV": -3.7, "upper_mark_eV": -1.0}, "Si 3p": {"electrons_per_atom": 2.9, "centre_eV": -3.56, "lower_mark_eV": -5.4, "upper_mark_eV": -1.3}}, "states_at_the_fermi_level_per_eV_per_atom": 0.83, "mean_states_per_eV_per_atom_in_ranges_from_the_fermi_level": {"−1.5 to 0 eV": 1.05, "−0.3 to 0 eV": 1.03, "0 to 0.3 eV": 0.55, "0 to 1.5 eV": 0.72}, "shares_at_the_fermi_level_percent": {"Nb 4d": 71, "Ni 3d": 13, "Si 3p": 2, "the rest": 14}, "states_at_the_fermi_level_per_eV_per_atom_of_its_element": {"Nb 4d": 0.88, "Ni 3d": 0.65, "Si 3p": 0.11}}, "ground_state": {"method": "r²SCAN", "program": "our DFT code", "energy_above_hull_meV_per_atom": 9, "magnetic_order": "none"}, "notes_on_the_results": {"notes": ["Within 1.5 eV of the Fermi level the density of states, per eV and atom and averaged over about 0.1 eV, is highest (1.62) at −1.45 eV. It stays above half of that from −2.38 to +0.03 eV, which reaches beyond those 1.5 eV. Within 1.5 eV of the Fermi level it is lowest (0.48) at +1.00 eV.", "The remaining notes are on the crystal's structure and ground state.", "The crystal lies 9 meV per atom above another structure of this formula, one from our own calculations in space group P4/nbm."]}, "run_times": {"this_property": ["Our DFT code, r²SCAN single point with density of states (6 atoms, 9×9×9 k-mesh, 17×17×17 k-mesh for the density of states): 19 s on 16 vCPUs (AMD EPYC)."]}}